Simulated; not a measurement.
{"reaction": "PtCl2(CO)2 + BH3 → PtHCl(CO)2 + BH2Cl", "what": "Exchange of ligands in the gas: Cl on Pt changes places with H on the B of BH3.", "about": "One reaction of two uncharged molecules in the gas. The first is a precursor for atomic layer or chemical vapour deposition, a fragment of one or the product of its earlier exchanges, and the other a co-reactant, etchant, by-product or radical that it may meet. Such reactions run where doses overlap, and are only analogues of those on a surface. The reaction was listed by rule, so the same pair may react faster in another way, and its molecules may never have been made. Each is taken as a monomer, though some, such as BH3 and many of Al's, dimerise. Formulas show which atoms are joined, and no multiple bonds.", "method": {"program": "PySCF 2.15.1, in Gaussian basis sets with density fitting. Elements beyond Kr have scalar-relativistic core potentials, and lighter ones no relativity.", "search": "The learned potential OrbMol-v2 searched each molecule's shapes, conformers and spins. It sought the path from random guesses with the bonds half made, and by drawing the free molecules together, and followed each saddle down on both sides. Isomers of one complex are taken to interconvert freely.", "structures": "The lowest few forms of each molecule and the lowest path's saddles were relaxed in ωB97X-D3(BJ), in def2-TZVP with def2-SVP on C and H. So were that path's intermediates, and the reactants' complex and the deepest one where the potential binds them by over 34 kJ/mol, in one whole spin. That functional also gave the harmonic vibrations (by finite differences), the dipoles, the Mayer bond orders and the Hirshfeld charges, whose free atoms are spherical, spin-restricted Hartree–Fock ones.", "energies": "Single points on those structures in def2-TZVPD, with no counterpoise correction. ωB97M-V is the main method, and each molecule has the spin that is lowest in it. Open shells are unrestricted, and so is a singlet saddle, pair's complex or molecule with a partly filled d shell, where ωB97X-D3(BJ) finds that lower. Those states were tested for stability only in that functional, from which the others start. The d⁰ molecules of Cr, Ru and Os were tested too, unless a doubt says otherwise, but are taken as open shells only where all four functionals prefer that by 8 kJ/mol or more, since exact exchange favours it. Other singlet molecules are restricted and untested. r²SCAN has no exact exchange, and usually puts barriers too low. Spin–orbit coupling is left out, but for the levels of free O, OH and halogen atoms, which are from separate first-order PBE0 runs in our DFT code.", "CCSD(T)": "On restricted Hartree–Fock orbitals with a frozen core, in def2-TZVPP, plus MP2's change on going to def2-QZVPP. It isn't extrapolated to a complete basis. Transition metals' outer s and p shells, and the d shells of Ga to Br and In to I, are correlated in these valence bases with no counterpoise correction, which overbinds their saddles and complexes (by up to 26 kJ/mol, or 39%, in a few tests in MP2).", "thermal_terms": "Ideal gases at 1 bar, of rigid rotors with unscaled harmonic vibrations, each in one conformer. The entropy of modes under about 100 cm⁻¹ is damped by Grimme's formula. All the methods share these terms.", "rates": "Transition-state theory from the free reactants over each saddle, with Eckart's tunnelling. That is in series with their meeting, as hard spheres 5 Å across, and with the products' parting, by detailed balance with such a meeting (or for a single product, with its falling apart at kT/h). They're forward rates, in the limit of high pressure, with any complex in a steady state. An error of 10 kJ/mol changes one eightfold at 300 °C. The shared entropies' error can be tenfold too, and isn't in the spread."}, "known_errors": ["Against measurements on small molecules, ωB97M-V missed three of our five marks. Its reaction enthalpies are off by 7 kJ/mol on average (8%) in 27 cases with no transition metal, which passed, and by 20 (24%) in 14 with one, which missed. Its 16 rates of abstraction are off threefold on average, which passed. Its 12 other rates are off twentyfold, and their changes between like cases by 106%, which missed. The worst are its only two of transition metals: Ti(NMe2)4 with NH3 is ten million times too slow, for no known reason, and Fe(CO)4 with H2, which changes spin, 20,000 times too fast. Its 20 activation energies are off by 7 kJ/mol (42%), which missed. In that order CCSD(T), which lacks that Ti case, is off by 6%, 16%, elevenfold, eightfold and 21%. Four more cases have no calculated rate. Nearly all the rates are of silanes and germanes, and none is of Mo, W, Ru, Rh or Ir, nor of an exchange between centres, a silylation, an addition to an oxo or a transfer of O.", "In 47 random cases with a rate, most of them small, a separate search from other random starts gave one over ten times higher in 1 (2%), by 300,000 times, and over ten times lower in 2.", "DFT refines only the potential's lowest saddle for a stage, unless that fails. "], "molecules": {"PtCl2(CO)2": {"spin": "singlet", "reacting_bonds": ["Pt–Cl 2.28 Å, order 0.81"], "charges_e": ["Pt +0.33"], "dipole_D": 5.68, "symmetry_number": 2}, "BH3": {"spin": "singlet", "reacting_bonds": ["B–H 1.20 Å, order 0.98"], "charges_e": ["B +0.18"], "dipole_D": 0.0, "symmetry_number": 6}, "PtHCl(CO)2": {"spin": "singlet", "reacting_bonds": ["Pt–H 1.58 Å, order 0.85"], "charges_e": ["Pt +0.22"], "dipole_D": 4.23, "symmetry_number": 1}, "BH2Cl": {"spin": "singlet", "reacting_bonds": ["B–Cl 1.74 Å, order 1.32"], "charges_e": ["B +0.17"], "dipole_D": 0.64, "symmetry_number": 2}}, "reaction_enthalpy_at_298_K_kJ_mol": {"ωB97M-V": -80.7, "PW6B95-D3(BJ)": -76.8, "PBE0-D3(BJ)": -77.6, "r²SCAN-D4": -72.9, "CCSD(T)": -76.4, "range": "7.8 kJ/mol, 10% of their mean size", "signs": "agree"}, "of_which_zero_point_kJ_mol": 3.9, "reaction_entropy_at_298_K_J_mol_K": 27.8, "ωB97M-V_reaction_free_energy_at_1_bar_kJ_mol": {"100 °C": -91.1, "200 °C": -93.9, "300 °C": -96.7, "400 °C": -99.4}, "paths": [{"whole_spin": "singlet", "tries": 192, "path": "The lowest found. A lower one may exist.", "stages": [{"saddle_between": "the reactants' complex and the products' complex, by descents in DFT", "imaginary_mode_cm-1": "158i", "enthalpy_over_the_free_reactants_at_298_K_kJ_mol": {"ωB97M-V": -14.9, "PW6B95-D3(BJ)": -21.2, "PBE0-D3(BJ)": -29.5, "r²SCAN-D4": -28.2, "CCSD(T)": -15.4, "range": "14.6 kJ/mol, 67% of their mean size", "signs": "agree"}, "of_which_zero_point_kJ_mol": 11.3, "entropy_at_298_K_J_mol_K": -147.8, "parting": ["Pt–Cl 2.44 Å, order 0.48", "B–H 1.27 Å, order 0.75"], "forming": ["Pt–H 1.99 Å, order 0.16", "B–Cl 2.00 Å, order 0.68"], "charge_on_the_first_reactants_atoms_e": 0.31, "structure_Å": "Pt 0.00 0.00 0.00; C -1.26 -1.39 -0.41; O -2.01 -2.21 -0.62; C 1.08 -0.24 -1.50; O 1.75 -0.37 -2.40; Cl 1.53 1.60 0.57; Cl -0.73 -0.19 2.32; B -2.00 1.05 1.39; H -1.99 2.06 2.03; H -1.47 1.31 0.27; H -3.01 0.43 1.25"}], "lowest_complexes_found": [{"what": "the products' complex", "enthalpy_over_the_free_reactants_at_298_K_kJ_mol": {"ωB97M-V": -113.6, "PW6B95-D3(BJ)": -109.6, "PBE0-D3(BJ)": -113.6, "r²SCAN-D4": -103.5, "range": "10.1 kJ/mol, 9% of their mean size", "signs": "agree"}, "entropy_at_298_K_J_mol_K": -131.4, "parting": ["Pt–Cl 3.47 Å, order 0.06", "B–H 4.37 Å, order 0.00"], "forming": ["Pt–H 1.57 Å, order 0.85", "B–Cl 1.84 Å, order 1.02"], "other_bonds_between_the_two": ["Cl–B 2.05 Å, order 0.63"], "charge_on_the_first_reactants_atoms_e": 0.23}, {"what": "the reactants' complex", "enthalpy_over_the_free_reactants_at_298_K_kJ_mol": {"ωB97M-V": -37.4, "PW6B95-D3(BJ)": -39.9, "PBE0-D3(BJ)": -44.0, "r²SCAN-D4": -39.9, "range": "6.6 kJ/mol, 16% of their mean size", "signs": "agree"}, "entropy_at_298_K_J_mol_K": -134.4, "parting": ["Pt–Cl 2.30 Å, order 0.69", "B–H 1.21 Å, order 0.97"], "forming": ["Pt–H 3.57 Å, order 0.00", "B–Cl 2.09 Å, order 0.56"], "charge_on_the_first_reactants_atoms_e": 0.36}]}], "rates": {"°C": [100, 200, 300, 400], "log10_rate_constant_cm3_per_molecule_and_s": {"ωB97M-V": [-12.1, -12.3, -12.5, -12.6], "PW6B95-D3(BJ)": [-11.2, -11.6, -11.9, -12.1], "PBE0-D3(BJ)": [-10.1, -10.7, -11.1, -11.4], "r²SCAN-D4": [-10.2, -10.9, -11.3, -11.5], "CCSD(T)": [-12.0, -12.3, -12.4, -12.5], "range": [2.0, 1.6, 1.4, 1.2]}, "ωB97M-V_log10_chance_per_collision": [-2.8, -3.2, -3.4, -3.5], "ωB97M-V_limited_at_300_°C_by": "a saddle", "ωB97M-V_tunnelling_factor_at_the_highest_saddle": [1.0, 1.0, 1.0, 1.0]}, "doubts": ["Some of these results are doubtful; see the notes after them."], "notes_on_the_results": {"doubts": ["Its highest saddle lies below the free reactants in electronic energy, where transition-state theory overstates the rate. No barrier was sought on the way into the complex before it."]}, "run_times": ["search over shapes, conformers and spins, with the learned potential OrbMol-v2, 4 runs (4 to 7 atoms): 12 to 25 s each on 4 vCPUs (AMD EPYC, Intel Xeon).", "ωB97X-D3(BJ) relaxations and vibrations, and single points in four functionals, in PySCF, 2 runs (7 atoms): 1,586 to 2,332 s each on 16 vCPUs (AMD EPYC).", "ωB97X-D3(BJ) relaxations and vibrations, and single points in four functionals, in PySCF, 2 runs (4 atoms): 14 to 18 s each on 4 vCPUs (AMD EPYC).", "search for a reaction's path, with the learned potential OrbMol-v2, 2 runs (11 atoms): 320 to 533 s each on 16 vCPUs (AMD EPYC).", "ωB97X-D3(BJ) saddle search and vibrations, and single points in four functionals, in PySCF (11 atoms): 1,988 s on 8 vCPUs (AMD EPYC).", "ωB97X-D3(BJ) relaxation of a complex, its vibrations, and single points in four functionals, in PySCF, 2 runs (11 atoms): 935 to 1,043 s each on 8 vCPUs (AMD EPYC).", "CCSD(T) in a triple-zeta basis, and MP2 in that and a quadruple-zeta one, in PySCF, 2 runs (7 to 11 atoms): 822 to 2,553 s each on 16 vCPUs (AMD EPYC).", "CCSD(T) in a triple-zeta basis, and MP2 in that and a quadruple-zeta one, in PySCF, 2 runs (4 atoms): 5 to 42 s each on 4 vCPUs (AMD EPYC).", "CCSD(T) in a triple-zeta basis, and MP2 in that and a quadruple-zeta one, in PySCF (7 atoms): 434 s on 8 vCPUs (AMD EPYC)."]}